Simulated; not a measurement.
{"material": "Pm-3m SrTiO₃(100) on I4/mmm Ba₂ZrO₄(001)", "family": "junctions of semiconductors and insulators", "design": {"substrate": "Ba2ZrO4", "film": "SrTiO3", "fit": 1}, "method": "One abrupt interface between two stoichiometric slabs in vacuum, at 0 K, with the film strained to the substrate. The bulk runs that line the slabs up are on that build too, but HSE06's edges are from an earlier one, and keep the places that they have there against the middle of r²SCAN+rVV10's gap. Indices are on the axes of each space group's standard setting. Each crystal was relaxed beforehand in r²SCAN+rVV10 in VASP. The learned potential PET-MAD ranked its faces and endings, and with D3 chose the arrangement, and but for magnetic metals and some other magnets set the film's thinning and inner displacements and each slab's far face, which DFT at first holds as they are. On earlier builds of our DFT code (PAW, 480 eV, dipole correction), r²SCAN+rVV10 first relaxed up to 6 Å on each side of the interface, and the same atoms of each slab alone, for up to three pairs of endings. The reported pair is the one that then had the highest work of separation less the cost of its two cuts, which is the potential's less what the bare slabs gain in DFT. Our DFT code's own optimiser moved every atom of the film, in the joined cell and alone, and the substrate's outer layers in the joined cell. The bare substrate stayed as it was. Band edges are those of the unstrained bulk crystals in HSE06, plus any spin–orbit shift, lined up by the atoms' potentials in each slab's middle, and followed to the interface along any field there. The spin–orbit shifts of Ba₂ZrO₄ and SrTiO₃ are from r²SCAN in VASP.", "check_against_measurements": {"summary": "The valence offsets were compared with published measurements on 103 pairs, whatever face was measured, and the conduction offsets on 40, many of them derived from measured gaps. They were 0.91 and 0.93 eV off (root mean square). Half of the valence offsets were within 0.38 eV, but 19 missed by over 1 eV, and the worst by 3.9 eV. Sorted afterwards, those with a face that is said to be made neutral by a partly filled plane, or with a warning of a field, did no better than predicting no change, and those with a gap of over 6 eV were about 1.2 eV off. The work and the dipole are unchecked. About a fifth of the library was added after this comparison: most of its magnets, ordered alloys and semimetals, every crystal of over 24 atoms, and those with Pr, Nd or a noble gas.", "properties": {"valence offset": {"bar": "missed, with a mean error in a change of 0.92 eV, against a bar of 0.35 and 1.76 for predicting no change", "least_change_taken_as_resolved": "0.95 eV"}, "conduction offset": {"bar": "missed, with a mean error in a change of 0.70 eV, against a bar of 0.35 and 1.42 for predicting no change", "least_change_taken_as_resolved": "0.95 eV"}}}, "known_limit": "Our DFT code often warns that a k-mesh, which is shifted off Γ, lacks the crystal's symmetry. For 107 bulk crystals with that warning, the HSE06 gaps were within 0.1 eV of VASP's. Its effect on the slabs is untested.", "warnings": ["Nothing tests how far the two crystals would react in time, or whether this interface could be grown. Other faces, endings or oxygen contents can give very different values."], "caution": "Some of these results are doubtful; see the notes after them.", "substrate": {"formula": "Ba2ZrO4", "space_group": "I4/mmm", "lattice_lengths_A": [4.182, 4.182, 13.431], "face": "(001)", "cells_in_the_ending": 1, "outer_planes_before_relaxing": "BaO, ZrO₂ at 2.1 Å", "on_the_relaxed_bare_face": "each element's outermost atom lies at a depth of 0.0 Å for O, 0.1 Å for Ba and 2.1 Å for Zr", "hse06_gap_eV": 4.61, "r2scan_rvv10_gap_without_spin_orbit_coupling_eV": 3.61, "spin_orbit_coupling_included": true, "bare_ionisation_energy_eV": 4.69, "bare_electron_affinity_eV": 0.09}, "film": {"formula": "SrTiO3", "space_group": "Pm-3m", "lattice_lengths_A": [3.902, 3.902, 3.902], "face": "(100)", "cells_in_the_ending": 1, "outer_planes_before_relaxing": "TiO₂, SrO at 2.0 Å", "on_the_relaxed_bare_face": "each element's outermost atom lies at a depth of 0.0 Å for O, 0.1 Å for Ti and 1.9 Å for Sr", "note": "The lattice lengths are the unstrained crystal's, and the bare levels the strained film's.", "hse06_gap_eV": 3.34, "r2scan_rvv10_gap_without_spin_orbit_coupling_eV": 2.26, "spin_orbit_coupling_included": true, "bare_ionisation_energy_eV": 7.11, "bare_electron_affinity_eV": 3.77}, "fit": "5 cells of SrTiO₃(100) on 4 of Ba₂ZrO₄(001), with [02-1] along [010], in 69.9 Å² and 209 atoms; the film is strained by −4.2% and −4.2% in the plane, and started at +3.0% along its normal", "values": {"valence_offset_eV": 0.57, "conduction_offset_eV": -0.7, "work_of_separation_J_per_m2": 1.28, "shortest_distance_across_A": 1.85, "interface_dipole_eV": 2.99, "alignment": "straddling (type I), with the lower conduction edge in SrTiO₃ and the higher valence edge in SrTiO₃"}, "standard_errors": {}, "definitions": {"valence_offset_eV": "The film's valence edge less the substrate's.", "conduction_offset_eV": "The film's conduction edge less the substrate's.", "work_of_separation_J_per_m2": "The energy to part the interface into two relaxed slabs, with the film still strained.", "shortest_distance_across_A": "The shortest distance between an atom of the substrate and one of the film.", "interface_dipole_eV": "How far joining raises the film's levels against the substrate's, from where a common vacuum level puts them."}, "search": ["the learned potential PET-MAD, with D3's dispersion, relaxed 32 placings of 2 pairs of endings, and has a work of separation of 1.36 J/m² for this one", "Ba₂ZrO₄ ends, before relaxing and in one cell of its face, in BaO, ZrO₂ at 2.1 Å", "SrTiO₃ ends, before relaxing and in one cell of its face, in TiO₂, SrO at 2.0 Å"], "other_endings": ["ranked behind, while the films were nearly rigid, was the pair with SrTiO₃ ending in SrO, TiO₂ at 2.0 Å", "only the first pair of endings had its film freed, so the others' values aren't given"], "bonding": "shortest distance across 1.85 Å (Ti–O, the film's atom first); contacts within 1.17 times their covalent radii and 0.7 Å of both atoms' shortest: Ti–O 2.9 per nm² at 1.85–1.86 Å, O–Ba 12.9 per nm² at 2.69–3.27 Å, Ti–Ba 4.3 per nm² at 3.18–3.33 Å", "structure": {"cell_A": [[8.363, 0.0, 0.0], [0.0, 8.363, 0.0], [0.0, 0.0, 51.84]], "symbols": "O Ba Zr O O Ba O O Ba Zr O O Ba O O Ba Zr O O Ba O O Ba Zr O O Ba O O Ba Zr O O Ba O O Ba Zr O O Ba O O Ba Zr O O Ba O O Ba Zr O O Ba O O Ba Zr O O Ba O O Ba Zr O O Ba O O Ba Zr O O Ba O O Ba Zr O O Ba O Sr O Ti O O Sr O Ti O O Sr O Ti O O Sr O Ti O O Sr O Ti O O Sr O Ti O O Sr O Ti O O Sr O Ti O O Sr O Ti O O Sr O Ti O O Sr O Ti O O Sr O Ti O O Sr O Ti O O Sr O Ti O O Sr O Ti O O Sr O Ti O O Sr O Ti O O Sr O Ti O O Sr O Ti O O Sr O Ti O O Sr O Ti O O Sr O Ti O O Sr O Ti O O Sr O Ti O O Sr O Ti O O", "substrate_atoms": 84, "positions_from_the_learned_potential_A": [[8.35, 0.0, 6.69], [2.09, 2.09, 6.8], [8.36, 0.0, 8.75], [2.09, 8.36, 8.75], [8.36, 2.09, 8.76], [2.09, 2.09, 10.76], [8.36, 0.01, 10.9], [2.09, 2.09, 13.36], [0.0, 0.0, 13.5], [2.09, 2.09, 15.48], [0.0, 2.09, 15.48], [2.09, 0.0, 15.48], [0.0, 0.0, 17.46], [2.09, 2.09, 17.6], [0.15, 8.32, 20.03], [2.04, 2.07, 20.21], [0.01, 0.01, 22.19], [2.14, 8.33, 22.37], [8.36, 2.09, 22.02], [1.98, 1.91, 24.34], [8.25, 0.09, 24.16], [8.35, 4.19, 6.69], [2.09, 6.28, 6.8], [8.36, 4.18, 8.75], [2.09, 4.18, 8.75], [8.36, 6.27, 8.76], [2.09, 6.27, 10.76], [8.36, 4.19, 10.9], [2.09, 6.27, 13.36], [0.0, 4.18, 13.5], [2.09, 6.27, 15.48], [0.0, 6.27, 15.48], [2.09, 4.18, 15.48], [0.0, 4.18, 17.46], [2.09, 6.27, 17.6], [8.23, 4.2, 20.04], [2.03, 6.29, 20.2], [8.35, 4.17, 22.18], [2.09, 4.22, 22.09], [8.36, 6.26, 22.18], [1.88, 6.06, 24.26], [0.12, 4.05, 24.18], [4.17, 0.0, 6.69], [6.28, 2.09, 6.8], [4.18, 0.0, 8.75], [6.27, 8.36, 8.75], [4.18, 2.09, 8.76], [6.27, 2.09, 10.76], [4.18, 0.01, 10.9], [6.27, 2.09, 13.36], [4.18, 0.0, 13.5], [6.27, 2.09, 15.48], [4.18, 2.09, 15.48], [6.27, 0.0, 15.48], [4.18, 0.0, 17.46], [6.27, 2.09, 17.6], [4.1, 8.32, 20.18], [6.31, 2.12, 20.21], [4.21, 8.36, 22.16], [6.27, 8.31, 22.08], [4.18, 2.09, 22.35], [6.42, 2.29, 24.31], [4.77, 0.22, 24.78], [4.17, 4.19, 6.69], [6.28, 6.28, 6.8], [4.18, 4.18, 8.75], [6.27, 4.18, 8.75], [4.18, 6.27, 8.76], [6.27, 6.27, 10.76], [4.18, 4.19, 10.9], [6.27, 6.27, 13.36], [4.18, 4.18, 13.5], [6.27, 6.27, 15.48], [4.18, 6.27, 15.48], [6.27, 4.18, 15.48], [4.18, 4.18, 17.46], [6.27, 6.27, 17.6], [4.26, 4.23, 20.19], [6.33, 6.24, 20.2], [4.15, 4.19, 22.2], [6.23, 4.21, 22.36], [4.18, 6.28, 22.54], [6.41, 6.5, 24.26], [3.71, 4.02, 24.67], [2.66, 1.35, 44.99], [1.82, 7.2, 45.15], [1.82, 7.2, 43.13], [3.49, 8.04, 43.15], [0.98, 0.51, 43.15], [2.66, 1.35, 41.09], [1.82, 7.2, 41.15], [1.82, 7.21, 39.0], [3.49, 8.04, 39.18], [0.98, 0.51, 39.18], [2.66, 1.35, 37.03], [1.82, 7.2, 37.15], [1.82, 7.21, 34.98], [3.49, 8.04, 35.16], [0.98, 0.51, 35.16], [2.66, 1.35, 33.01], [1.82, 7.2, 33.13], [1.81, 7.2, 31.1], [3.48, 8.02, 31.04], [0.97, 0.5, 31.12], [2.77, 1.42, 28.83], [1.66, 7.1, 29.08], [1.73, 7.19, 27.27], [3.44, 8.01, 27.19], [1.01, 0.5, 27.01], [4.33, 6.37, 44.99], [3.49, 3.86, 45.15], [3.5, 3.86, 43.13], [5.16, 4.69, 43.15], [2.65, 5.53, 43.15], [4.33, 6.37, 41.09], [3.49, 3.86, 41.15], [3.5, 3.86, 39.0], [5.16, 4.7, 39.18], [2.65, 5.53, 39.18], [4.33, 6.37, 37.03], [3.49, 3.86, 37.15], [3.5, 3.86, 34.98], [5.16, 4.7, 35.16], [2.65, 5.53, 35.16], [4.33, 6.37, 33.01], [3.49, 3.86, 33.13], [3.52, 3.86, 30.95], [5.18, 4.71, 31.11], [2.65, 5.53, 31.1], [4.33, 6.37, 28.89], [3.53, 3.86, 29.1], [3.59, 3.92, 26.48], [5.28, 4.72, 26.92], [2.67, 5.55, 26.93], [7.68, 8.04, 44.99], [6.84, 5.53, 45.15], [6.84, 5.53, 43.13], [0.15, 6.37, 43.15], [6.0, 7.2, 43.15], [7.68, 8.04, 41.09], [6.84, 5.53, 41.15], [6.84, 5.53, 39.0], [0.15, 6.37, 39.18], [6.0, 7.2, 39.18], [7.68, 8.04, 37.03], [6.84, 5.53, 37.15], [6.84, 5.53, 34.98], [0.15, 6.37, 35.16], [6.0, 7.2, 35.16], [7.68, 8.04, 33.01], [6.84, 5.53, 33.13], [6.84, 5.54, 31.09], [0.14, 6.36, 31.18], [6.01, 7.21, 31.11], [7.55, 8.13, 29.02], [6.89, 5.65, 29.09], [6.93, 5.54, 27.27], [0.15, 6.34, 26.65], [6.02, 7.22, 27.0], [0.99, 4.7, 44.99], [0.15, 2.18, 45.15], [0.15, 2.19, 43.13], [1.82, 3.02, 43.15], [7.67, 3.86, 43.15], [0.99, 4.7, 41.09], [0.15, 2.19, 41.15], [0.15, 2.19, 39.0], [1.82, 3.02, 39.18], [7.67, 3.86, 39.18], [0.99, 4.7, 37.03], [0.15, 2.19, 37.15], [0.15, 2.19, 34.98], [1.82, 3.02, 35.16], [7.67, 3.86, 35.16], [0.99, 4.7, 33.01], [0.15, 2.19, 33.13], [0.15, 2.18, 31.08], [1.82, 3.02, 31.08], [7.69, 3.87, 31.04], [1.09, 4.59, 29.03], [0.2, 2.11, 29.06], [0.15, 2.17, 27.21], [1.83, 3.0, 26.82], [7.73, 3.88, 27.28], [6.01, 3.02, 44.99], [5.16, 0.51, 45.15], [5.17, 0.51, 43.13], [6.84, 1.35, 43.15], [4.33, 2.18, 43.15], [6.01, 3.02, 41.09], [5.16, 0.51, 41.15], [5.17, 0.52, 39.0], [6.84, 1.35, 39.18], [4.32, 2.18, 39.18], [6.0, 3.02, 37.03], [5.16, 0.51, 37.15], [5.17, 0.52, 34.98], [6.84, 1.35, 35.16], [4.32, 2.18, 35.16], [6.0, 3.02, 33.01], [5.16, 0.51, 33.13], [5.15, 0.53, 30.95], [6.85, 1.35, 31.1], [4.32, 2.19, 31.16], [5.9, 2.97, 28.81], [5.18, 0.56, 29.11], [5.02, 0.42, 26.57], [6.84, 1.41, 26.85], [4.33, 2.19, 26.87]], "relaxed_positions_A": [[8.35, 0.0, 6.69], [2.09, 2.09, 6.8], [8.36, 0.0, 8.75], [2.09, 8.36, 8.75], [8.36, 2.09, 8.76], [2.09, 2.09, 10.76], [8.36, 0.01, 10.9], [2.09, 2.09, 13.36], [0.0, 0.0, 13.5], [2.09, 2.09, 15.48], [0.0, 2.09, 15.48], [2.09, 0.0, 15.48], [0.0, 0.0, 17.46], [2.09, 2.09, 17.6], [0.15, 8.31, 20.0], [2.07, 2.06, 20.23], [0.0, 0.02, 22.19], [2.14, 8.33, 22.35], [8.35, 2.09, 21.98], [2.05, 1.84, 24.39], [8.22, 0.12, 24.13], [8.35, 4.19, 6.69], [2.09, 6.28, 6.8], [8.36, 4.18, 8.75], [2.09, 4.18, 8.75], [8.36, 6.27, 8.76], [2.09, 6.27, 10.76], [8.36, 4.19, 10.9], [2.09, 6.27, 13.36], [0.0, 4.18, 13.5], [2.09, 6.27, 15.48], [0.0, 6.27, 15.48], [2.09, 4.18, 15.48], [0.0, 4.18, 17.46], [2.09, 6.27, 17.6], [8.22, 4.22, 20.01], [2.04, 6.3, 20.23], [8.35, 4.15, 22.17], [2.08, 4.22, 22.07], [8.35, 6.26, 22.18], [1.84, 6.01, 24.28], [0.11, 4.03, 24.16], [4.17, 0.0, 6.69], [6.28, 2.09, 6.8], [4.18, 0.0, 8.75], [6.27, 8.36, 8.75], [4.18, 2.09, 8.76], [6.27, 2.09, 10.76], [4.18, 0.01, 10.9], [6.27, 2.09, 13.36], [4.18, 0.0, 13.5], [6.27, 2.09, 15.48], [4.18, 2.09, 15.48], [6.27, 0.0, 15.48], [4.18, 0.0, 17.46], [6.27, 2.09, 17.6], [4.09, 8.34, 20.17], [6.28, 2.12, 20.23], [4.21, 8.36, 22.17], [6.26, 8.31, 22.03], [4.17, 2.08, 22.33], [6.4, 2.39, 24.41], [4.79, 0.2, 24.75], [4.17, 4.19, 6.69], [6.28, 6.28, 6.8], [4.18, 4.18, 8.75], [6.27, 4.18, 8.75], [4.18, 6.27, 8.76], [6.27, 6.27, 10.76], [4.18, 4.19, 10.9], [6.27, 6.27, 13.36], [4.18, 4.18, 13.5], [6.27, 6.27, 15.48], [4.18, 6.27, 15.48], [6.27, 4.18, 15.48], [4.18, 4.18, 17.46], [6.27, 6.27, 17.6], [4.25, 4.21, 20.18], [6.32, 6.23, 20.23], [4.14, 4.18, 22.22], [6.22, 4.2, 22.32], [4.18, 6.28, 22.49], [6.38, 6.49, 24.26], [3.75, 4.02, 24.58], [2.84, 1.39, 45.02], [1.91, 7.23, 45.18], [1.93, 7.23, 43.27], [3.6, 8.05, 43.18], [1.1, 0.53, 43.12], [2.79, 1.38, 41.1], [1.94, 7.23, 41.11], [1.94, 7.22, 39.21], [3.61, 8.06, 39.1], [1.1, 0.53, 39.1], [2.78, 1.37, 37.08], [1.89, 7.24, 37.08], [1.94, 7.23, 35.18], [3.61, 8.06, 35.17], [1.11, 0.54, 34.96], [2.77, 1.39, 33.03], [2.04, 7.21, 33.04], [1.94, 7.23, 31.17], [3.59, 8.06, 30.87], [1.08, 0.52, 31.11], [2.88, 1.44, 28.87], [1.72, 7.16, 29.0], [1.86, 7.23, 27.22], [3.6, 8.05, 27.27], [1.23, 0.55, 26.77], [4.45, 6.39, 45.01], [3.61, 3.89, 45.19], [3.62, 3.89, 43.11], [5.3, 4.72, 43.17], [2.77, 5.56, 43.17], [4.45, 6.38, 41.09], [3.61, 3.9, 41.18], [3.62, 3.87, 39.02], [5.29, 4.71, 39.13], [2.78, 5.55, 39.12], [4.45, 6.39, 37.08], [3.63, 3.87, 37.15], [3.62, 3.88, 34.97], [5.29, 4.72, 35.1], [2.77, 5.55, 35.14], [4.47, 6.36, 33.03], [3.6, 3.9, 33.11], [3.64, 3.88, 30.88], [5.3, 4.7, 31.08], [2.8, 5.56, 31.0], [4.45, 6.39, 28.92], [3.68, 3.88, 29.02], [3.7, 3.95, 26.43], [5.45, 4.7, 26.73], [2.84, 5.63, 26.84], [7.74, 8.08, 45.03], [6.98, 5.54, 45.18], [6.97, 5.54, 43.27], [0.27, 6.38, 43.13], [6.13, 7.21, 43.16], [7.78, 8.06, 41.13], [6.98, 5.52, 41.11], [6.96, 5.54, 39.21], [0.27, 6.38, 39.1], [6.12, 7.22, 39.15], [7.78, 8.06, 37.13], [6.96, 5.58, 37.08], [6.96, 5.55, 35.17], [0.27, 6.39, 34.99], [6.12, 7.22, 35.07], [7.79, 8.06, 33.07], [6.97, 5.47, 33.04], [6.97, 5.53, 31.15], [0.28, 6.36, 31.11], [6.12, 7.22, 31.08], [7.69, 8.11, 29.06], [6.95, 5.69, 29.01], [7.05, 5.55, 27.22], [0.28, 6.36, 26.62], [6.14, 7.23, 26.91], [1.16, 4.69, 45.03], [0.27, 2.19, 45.18], [0.27, 2.2, 43.26], [1.94, 3.04, 43.17], [7.8, 3.87, 43.15], [1.12, 4.71, 41.13], [0.27, 2.22, 41.12], [0.27, 2.2, 39.21], [1.94, 3.05, 39.13], [7.79, 3.87, 39.03], [1.11, 4.71, 37.12], [0.27, 2.15, 37.08], [0.27, 2.2, 35.18], [1.95, 3.03, 35.12], [7.8, 3.88, 35.11], [1.13, 4.73, 33.1], [0.26, 2.3, 33.03], [0.27, 2.22, 31.16], [1.94, 3.06, 31.02], [7.78, 3.86, 30.8], [1.19, 4.63, 29.02], [0.37, 2.04, 28.99], [0.28, 2.17, 27.19], [1.97, 3.08, 26.79], [7.87, 3.88, 27.28], [6.06, 3.01, 45.02], [5.29, 0.52, 45.19], [5.28, 0.52, 43.11], [6.96, 1.37, 43.16], [4.45, 2.2, 43.18], [6.11, 3.03, 41.1], [5.27, 0.51, 41.19], [5.29, 0.53, 39.02], [6.96, 1.37, 39.16], [4.44, 2.2, 39.2], [6.13, 3.04, 37.07], [5.32, 0.54, 37.15], [5.27, 0.53, 34.96], [6.96, 1.36, 35.05], [4.46, 2.21, 35.14], [6.1, 3.02, 33.03], [5.22, 0.5, 33.1], [5.27, 0.54, 30.9], [6.96, 1.37, 31.1], [4.43, 2.2, 31.15], [6.07, 3.0, 28.83], [5.35, 0.61, 29.07], [5.12, 0.41, 26.56], [6.98, 1.41, 26.84], [4.47, 2.22, 26.75]], "largest_force_eV_per_A": 0.015}, "notes_on_the_results": {"warnings": ["The slab of SrTiO₃ carries a field, by which its levels are put 0.21 eV higher at the interface than in its middle. The values are less sure for that.", "In the slab of SrTiO₃, the elements' potentials have shifted from the bulk's by amounts that differ by 0.50 eV, and their mean places its edges.", "The film is thin, and has vacuum above it, so one under an electrode could keep more polarisation. Where the cell is wide enough, it may have lost its field by splitting into columns that are polarised in opposite directions, in a pattern that depends on the cell and can differ between the joined cell and the film alone. The comparison with measurements had nearly rigid films, and doesn't test a freed one.", "The pairs of endings were ranked with nearly rigid films, and another could come first if its film were freed too. The standard errors don't allow for that, or for a tie."]}, "run_times": ["structure search with the learned potential PET-MAD and D3 (209 atoms): 381 s on 16 vCPUs (Intel Xeon).", "r²SCAN+rVV10 potentials and edges of a bulk crystal in our DFT code, 2 runs (5 to 7 atoms): 4 to 8 s each on 16 vCPUs (AMD EPYC).", "HSE06 band edges of a bulk crystal in our DFT code, 2 runs (5 to 7 atoms): 5 to 9 s each on 16 vCPUs (AMD EPYC, Intel Xeon).", "r²SCAN+rVV10 relaxation of a slab in our DFT code, 2 runs (209 atoms): 3,618 to 7,084 s each on 16 vCPUs (Intel Xeon).", "r²SCAN+rVV10 single point of a slab in our DFT code, 2 runs (209 atoms): 1,516 to 1,963 s each on 60 vCPUs (Intel Xeon).", "r²SCAN+rVV10 relaxation of a slab in our DFT code, 2 runs (84 to 125 atoms): 142 to 189 s each on 16 vCPUs (Intel Xeon).", "r²SCAN+rVV10 single point of a slab in our DFT code, 2 runs (84 to 125 atoms): 59 to 460 s each on 16 vCPUs (AMD EPYC, Intel Xeon).", "r²SCAN+rVV10 relaxation of a slab in our DFT code, 3 runs (125 to 209 atoms): 1,970 to 10,618 s each on 16 vCPUs (Intel Xeon).", "r²SCAN+rVV10 single point of a slab in our DFT code (125 atoms): 1,535 s on 16 vCPUs (Intel Xeon).", "r²SCAN+rVV10 single point of a slab in our DFT code, 2 runs (209 atoms): 359 to 540 s each on 32 vCPUs (Intel Xeon).", "r²SCAN+rVV10 single point of a slab in our DFT code, 3 runs (84 to 125 atoms): 49 to 429 s each on 16 vCPUs (AMD EPYC, Intel Xeon).", "potentials and band edges of a bulk crystal in our DFT code, in r²SCAN+rVV10, 2 runs (5 to 7 atoms): 6 to 9 s each on 16 vCPUs (AMD EPYC, Intel Xeon).", "r²SCAN+rVV10 relaxation of a slab in our DFT code, by its own optimiser, 2 runs (125 to 209 atoms): 173 to 270 s each on 32 vCPUs (AMD EPYC, Intel Xeon).", "HSE06 band edges of Ba₂ZrO₄, at listed points and over the zone, in our DFT code (7 atoms): 14 s on 16 vCPUs (AMD EPYC).", "HSE06 band edges of SrTiO₃, at listed points and over the zone, in our DFT code (5 atoms): 12 s on 16 vCPUs (Intel Xeon)."]}